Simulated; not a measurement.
{"formula": "Sr3PtGa10O20", "space_group": "C2/m", "property": "infrared spectrum", "method": {"name": "r²SCAN, from the harmonic vibrations at Γ and the Born charges", "program": "dft", "known_error": "In our tests of r²SCAN on 200 measured infrared and Raman lines of 41 crystals, half of the frequencies were within 1.6% and nine in ten within 7%, soft ones worst, but no intensity was compared with a measurement."}, "notes": ["By symmetry, the optical modes are 25Ag + 23Bg, seen in Raman spectra alone; and 23Au + 28Bu, seen in infrared spectra alone.", "Only a few kinds of bond are examined in naming a mode's motion, so it may also stretch others.", "The lines are at their harmonic, transverse frequencies. Stability away from Γ wasn't calculated. Intensities are areas, averaged over directions and for a mole of the formula as it's written. A relative one has the largest as 100, and is null where symmetry forbids the line. Brackets give the direction of the field that is absorbed. Only the main shares of the kinetic energy are given.", "The values leave out spin–orbit coupling.", "The remaining notes are on the crystal's structure and ground state.", "In our tests on compounds of Rh, Ir, Pd, Pt or Au with oxygen or a halogen, the gap in r²SCAN was typically 30 to 50% narrower than HSE06's, which may itself be too wide."], "values": {"infrared_active_lines": 51, "strongest_line_cm-1": 539, "its_intensity_km_per_mol": 2494, "total_intensity_km_per_mol": 19284, "highest_polar_longitudinal_frequency_cm-1": 848, "lines": [{"frequency_cm-1": 60, "symmetry": "Bu (⊥ b)", "relative_intensity": 14, "raman_active": false, "kinetic_energy": "Sr 62%, O 20%"}, {"frequency_cm-1": 64, "symmetry": "Au (∥ b)", "relative_intensity": 0, "raman_active": false, "kinetic_energy": "Sr 52%, Ga 28%, O 15%"}, {"frequency_cm-1": 72, "symmetry": "Ag", "relative_intensity": null, "raman_active": true, "kinetic_energy": "Sr 81%"}, {"frequency_cm-1": 83, "symmetry": "Bg", "relative_intensity": null, "raman_active": true, "kinetic_energy": "Sr 58%, Ga 26%, O 16%"}, {"frequency_cm-1": 84, "symmetry": "Bu (⊥ b)", "relative_intensity": 0, "raman_active": false, "kinetic_energy": "O 36%, Pt 31%, Ga 23%"}, {"frequency_cm-1": 85, "symmetry": "Au (∥ b)", "relative_intensity": 14, "raman_active": false, "kinetic_energy": "Sr 41%, O 39%, Ga 20%"}, {"frequency_cm-1": 98, "symmetry": "Bu (⊥ b)", "relative_intensity": 1, "raman_active": false, "kinetic_energy": "Sr 86%"}, {"frequency_cm-1": 105, "symmetry": "Au (∥ b)", "relative_intensity": 0, "raman_active": false, "kinetic_energy": "Ga 40%, Sr 33%, O 17%"}, {"frequency_cm-1": 109, "symmetry": "Bu (⊥ b)", "relative_intensity": 2, "raman_active": false, "kinetic_energy": "Sr 48%, Ga 24%"}, {"frequency_cm-1": 116, "symmetry": "Au (∥ b)", "relative_intensity": 0, "raman_active": false, "kinetic_energy": "O 36%, Ga 33%, Sr 29%"}, {"frequency_cm-1": 117, "symmetry": "Ag", "relative_intensity": null, "raman_active": true, "kinetic_energy": "Ga 61%, O 35%"}, {"frequency_cm-1": 118, "symmetry": "Bg", "relative_intensity": null, "raman_active": true, "kinetic_energy": "Ga 79%, O 21%"}, {"frequency_cm-1": 121, "symmetry": "Ag", "relative_intensity": null, "raman_active": true, "kinetic_energy": "Ga 51%, Sr 35%"}, {"frequency_cm-1": 125, "symmetry": "Bg", "relative_intensity": null, "raman_active": true, "kinetic_energy": "Ga 63%, O 32%"}, {"frequency_cm-1": 128, "symmetry": "Bg", "relative_intensity": null, "raman_active": true, "kinetic_energy": "Ga 75%, O 22%"}, {"frequency_cm-1": 143, "symmetry": "Ag", "relative_intensity": null, "raman_active": true, "kinetic_energy": "Sr 47%, Ga 43%"}, {"frequency_cm-1": 146, "symmetry": "Bu (⊥ b)", "relative_intensity": 14, "raman_active": false, "kinetic_energy": "Sr 52%, O 26%, Ga 18%"}, {"frequency_cm-1": 147, "symmetry": "Au (∥ b)", "relative_intensity": 4, "raman_active": false, "kinetic_energy": "O 46%, Ga 46%"}, {"frequency_cm-1": 147, "symmetry": "Bg", "relative_intensity": null, "raman_active": true, "kinetic_energy": "Ga 62%, O 32%"}, {"frequency_cm-1": 154, "symmetry": "Bu (⊥ b)", "relative_intensity": 0, "raman_active": false, "kinetic_energy": "Sr 45%, Pt 24%, Ga 19%"}, {"frequency_cm-1": 164, "symmetry": "Au (∥ b)", "relative_intensity": 6, "raman_active": false, "kinetic_energy": "Ga 57%, Pt 22%, O 20%"}, {"frequency_cm-1": 165, "symmetry": "Bg", "relative_intensity": null, "raman_active": true, "kinetic_energy": "O 53%, Ga 27%, Sr 20%"}, {"frequency_cm-1": 170, "symmetry": "Bu (⊥ b)", "relative_intensity": 0, "raman_active": false, "kinetic_energy": "O 53%, Ga 20%, Sr 17%"}, {"frequency_cm-1": 177, "symmetry": "Ag", "relative_intensity": null, "raman_active": true, "kinetic_energy": "O 58%, Ga 35%"}, {"frequency_cm-1": 181, "symmetry": "Ag", "relative_intensity": null, "raman_active": true, "kinetic_energy": "Ga 61%, O 30%"}, {"frequency_cm-1": 185, "symmetry": "Bu (⊥ b)", "relative_intensity": 4, "raman_active": false, "kinetic_energy": "O 44%, Ga 35%, Sr 18%"}, {"frequency_cm-1": 186, "symmetry": "Bg", "relative_intensity": null, "raman_active": true, "kinetic_energy": "Ga 71%, O 28%"}, {"frequency_cm-1": 193, "symmetry": "Au (∥ b)", "relative_intensity": 0, "raman_active": false, "kinetic_energy": "Ga 62%, O 26%"}, {"frequency_cm-1": 194, "symmetry": "Bg", "relative_intensity": null, "raman_active": true, "kinetic_energy": "O 69%, Ga 28%"}, {"frequency_cm-1": 200, "symmetry": "Bu (⊥ b)", "relative_intensity": 9, "raman_active": false, "kinetic_energy": "Ga 47%, O 36%"}, {"frequency_cm-1": 208, "symmetry": "Ag", "relative_intensity": null, "raman_active": true, "kinetic_energy": "Ga 45%, O 45%"}, {"frequency_cm-1": 219, "symmetry": "Bg", "relative_intensity": null, "raman_active": true, "kinetic_energy": "Ga 70%, O 29%"}, {"frequency_cm-1": 220, "symmetry": "Bu (⊥ b)", "relative_intensity": 6, "raman_active": false, "kinetic_energy": "Ga 65%, O 28%"}, {"frequency_cm-1": 226, "symmetry": "Au (∥ b)", "relative_intensity": 0, "raman_active": false, "kinetic_energy": "O 71%, Ga 26%"}, {"frequency_cm-1": 227, "symmetry": "Ag", "relative_intensity": null, "raman_active": true, "kinetic_energy": "Ga 56%, O 44%"}, {"frequency_cm-1": 230, "symmetry": "Bu (⊥ b)", "relative_intensity": 3, "raman_active": false, "kinetic_energy": "O 60%, Ga 36%"}, {"frequency_cm-1": 236, "symmetry": "Au (∥ b)", "relative_intensity": 5, "raman_active": false, "kinetic_energy": "Ga 69%, O 16%"}, {"frequency_cm-1": 239, "symmetry": "Au (∥ b)", "relative_intensity": 5, "raman_active": false, "kinetic_energy": "Ga 53%, O 29%, Pt 15%"}, {"frequency_cm-1": 241, "symmetry": "Bu (⊥ b)", "relative_intensity": 9, "raman_active": false, "kinetic_energy": "Ga 58%, O 37%"}, {"frequency_cm-1": 241, "symmetry": "Ag", "relative_intensity": null, "raman_active": true, "kinetic_energy": "Ga 61%, O 38%"}, {"frequency_cm-1": 260, "symmetry": "Bu (⊥ b)", "relative_intensity": 6, "raman_active": false, "kinetic_energy": "Ga 46%, O 28%, Pt 22%"}, {"frequency_cm-1": 263, "symmetry": "Ag", "relative_intensity": null, "raman_active": true, "kinetic_energy": "O 51%, Ga 48%"}, {"frequency_cm-1": 263, "symmetry": "Bg", "relative_intensity": null, "raman_active": true, "kinetic_energy": "Ga 60%, O 39%"}, {"frequency_cm-1": 270, "symmetry": "Au (∥ b)", "relative_intensity": 0, "raman_active": false, "kinetic_energy": "Ga 66%, O 30%"}, {"frequency_cm-1": 274, "symmetry": "Bu (⊥ b)", "relative_intensity": 0, "raman_active": false, "kinetic_energy": "Ga 73%, O 21%"}, {"frequency_cm-1": 277, "symmetry": "Bu (⊥ b)", "relative_intensity": 43, "raman_active": false, "kinetic_energy": "O 76%, Ga 23%"}, {"frequency_cm-1": 280, "symmetry": "Bg", "relative_intensity": null, "raman_active": true, "kinetic_energy": "O 78%, Ga 22%"}, {"frequency_cm-1": 285, "symmetry": "Ag", "relative_intensity": null, "raman_active": true, "kinetic_energy": "O 82%, Ga 17%"}, {"frequency_cm-1": 296, "symmetry": "Ag", "relative_intensity": null, "raman_active": true, "kinetic_energy": "O 51%, Ga 49%"}, {"frequency_cm-1": 298, "symmetry": "Au (∥ b)", "relative_intensity": 0, "raman_active": false, "kinetic_energy": "O 70%, Ga 29%"}, {"frequency_cm-1": 317, "symmetry": "Bu (⊥ b)", "relative_intensity": 5, "raman_active": false, "kinetic_energy": "Ga 69%, O 29%"}, {"frequency_cm-1": 322, "symmetry": "Bg", "relative_intensity": null, "raman_active": true, "kinetic_energy": "O 54%, Ga 45%"}, {"frequency_cm-1": 328, "symmetry": "Bg", "relative_intensity": null, "raman_active": true, "kinetic_energy": "Ga 66%, O 34%"}, {"frequency_cm-1": 335, "symmetry": "Ag", "relative_intensity": null, "raman_active": true, "kinetic_energy": "O 73%, Ga 26%"}, {"frequency_cm-1": 358, "symmetry": "Au (∥ b)", "relative_intensity": 13, "raman_active": false, "kinetic_energy": "O 76%, Ga 24%"}, {"frequency_cm-1": 376, "symmetry": "Bg", "relative_intensity": null, "raman_active": true, "kinetic_energy": "O 93%", "motion": "stretches Ga–O"}, {"frequency_cm-1": 380, "symmetry": "Ag", "relative_intensity": null, "raman_active": true, "kinetic_energy": "O 70%, Ga 30%"}, {"frequency_cm-1": 384, "symmetry": "Bu (⊥ b)", "relative_intensity": 2, "raman_active": false, "kinetic_energy": "O 70%, Ga 21%"}, {"frequency_cm-1": 396, "symmetry": "Bu (⊥ b)", "relative_intensity": 20, "raman_active": false, "kinetic_energy": "O 86%", "motion": "stretches Ga–O"}, {"frequency_cm-1": 430, "symmetry": "Au (∥ b)", "relative_intensity": 12, "raman_active": false, "kinetic_energy": "O 84%, Ga 16%", "motion": "stretches Ga–O"}, {"frequency_cm-1": 449, "symmetry": "Au (∥ b)", "relative_intensity": 8, "raman_active": false, "kinetic_energy": "O 86%", "motion": "stretches Ga–O"}, {"frequency_cm-1": 453, "symmetry": "Bg", "relative_intensity": null, "raman_active": true, "kinetic_energy": "O 75%, Ga 25%"}, {"frequency_cm-1": 458, "symmetry": "Bu (⊥ b)", "relative_intensity": 30, "raman_active": false, "kinetic_energy": "O 78%, Ga 21%"}, {"frequency_cm-1": 467, "symmetry": "Ag", "relative_intensity": null, "raman_active": true, "kinetic_energy": "O 81%, Ga 19%"}, {"frequency_cm-1": 473, "symmetry": "Au (∥ b)", "relative_intensity": 71, "raman_active": false, "kinetic_energy": "O 76%, Ga 23%", "motion": "stretches Ga–O"}, {"frequency_cm-1": 483, "symmetry": "Bg", "relative_intensity": null, "raman_active": true, "kinetic_energy": "O 77%, Ga 23%", "motion": "stretches Ga–O"}, {"frequency_cm-1": 491, "symmetry": "Bu (⊥ b)", "relative_intensity": 16, "raman_active": false, "kinetic_energy": "O 82%, Ga 16%"}, {"frequency_cm-1": 494, "symmetry": "Ag", "relative_intensity": null, "raman_active": true, "kinetic_energy": "O 87%", "motion": "stretches Ga–O"}, {"frequency_cm-1": 507, "symmetry": "Ag", "relative_intensity": null, "raman_active": true, "kinetic_energy": "O 83%, Ga 17%", "motion": "stretches Ga–O"}, {"frequency_cm-1": 526, "symmetry": "Bu (⊥ b)", "relative_intensity": 31, "raman_active": false, "kinetic_energy": "O 79%, Ga 20%", "motion": "stretches Ga–O"}, {"frequency_cm-1": 534, "symmetry": "Au (∥ b)", "relative_intensity": 32, "raman_active": false, "kinetic_energy": "O 88%", "motion": "stretches Ga–O"}, {"frequency_cm-1": 539, "symmetry": "Bu (⊥ b)", "relative_intensity": 100, "raman_active": false, "kinetic_energy": "O 84%"}, {"frequency_cm-1": 546, "symmetry": "Bg", "relative_intensity": null, "raman_active": true, "kinetic_energy": "O 93%", "motion": "stretches Ga–O"}, {"frequency_cm-1": 553, "symmetry": "Ag", "relative_intensity": null, "raman_active": true, "kinetic_energy": "O 96%", "motion": "stretches Ga–O"}, {"frequency_cm-1": 553, "symmetry": "Ag", "relative_intensity": null, "raman_active": true, "kinetic_energy": "O 81%, Ga 18%", "motion": "stretches Ga–O"}, {"frequency_cm-1": 585, "symmetry": "Bu (⊥ b)", "relative_intensity": 57, "raman_active": false, "kinetic_energy": "O 90%", "motion": "stretches Ga–O"}, {"frequency_cm-1": 593, "symmetry": "Bg", "relative_intensity": null, "raman_active": true, "kinetic_energy": "O 91%", "motion": "stretches Ga–O"}, {"frequency_cm-1": 629, "symmetry": "Bu (⊥ b)", "relative_intensity": 54, "raman_active": false, "kinetic_energy": "O 90%"}, {"frequency_cm-1": 633, "symmetry": "Au (∥ b)", "relative_intensity": 10, "raman_active": false, "kinetic_energy": "O 91%", "motion": "stretches Ga–O"}, {"frequency_cm-1": 638, "symmetry": "Bg", "relative_intensity": null, "raman_active": true, "kinetic_energy": "O 91%", "motion": "stretches Ga–O"}, {"frequency_cm-1": 640, "symmetry": "Ag", "relative_intensity": null, "raman_active": true, "kinetic_energy": "O 92%", "motion": "stretches Ga–O"}, {"frequency_cm-1": 646, "symmetry": "Ag", "relative_intensity": null, "raman_active": true, "kinetic_energy": "O 99%"}, {"frequency_cm-1": 657, "symmetry": "Bu (⊥ b)", "relative_intensity": 18, "raman_active": false, "kinetic_energy": "O 91%", "motion": "stretches Ga–O"}, {"frequency_cm-1": 665, "symmetry": "Ag", "relative_intensity": null, "raman_active": true, "kinetic_energy": "O 92%", "motion": "stretches Ga–O"}, {"frequency_cm-1": 667, "symmetry": "Au (∥ b)", "relative_intensity": 40, "raman_active": false, "kinetic_energy": "O 91%", "motion": "stretches Ga–O"}, {"frequency_cm-1": 676, "symmetry": "Au (∥ b)", "relative_intensity": 31, "raman_active": false, "kinetic_energy": "O 93%", "motion": "stretches Ga–O"}, {"frequency_cm-1": 680, "symmetry": "Bg", "relative_intensity": null, "raman_active": true, "kinetic_energy": "O 92%", "motion": "stretches Ga–O"}, {"frequency_cm-1": 688, "symmetry": "Bu (⊥ b)", "relative_intensity": 11, "raman_active": false, "kinetic_energy": "O 93%", "motion": "stretches Ga–O"}, {"frequency_cm-1": 693, "symmetry": "Bg", "relative_intensity": null, "raman_active": true, "kinetic_energy": "O 94%", "motion": "stretches Ga–O"}, {"frequency_cm-1": 694, "symmetry": "Ag", "relative_intensity": null, "raman_active": true, "kinetic_energy": "O 92%", "motion": "stretches Ga–O"}, {"frequency_cm-1": 696, "symmetry": "Au (∥ b)", "relative_intensity": 0, "raman_active": false, "kinetic_energy": "O 93%", "motion": "stretches Ga–O"}, {"frequency_cm-1": 721, "symmetry": "Bu (⊥ b)", "relative_intensity": 21, "raman_active": false, "kinetic_energy": "O 94%", "motion": "stretches Ga–O"}, {"frequency_cm-1": 733, "symmetry": "Au (∥ b)", "relative_intensity": 9, "raman_active": false, "kinetic_energy": "O 95%", "motion": "stretches Ga–O"}, {"frequency_cm-1": 735, "symmetry": "Ag", "relative_intensity": null, "raman_active": true, "kinetic_energy": "O 93%", "motion": "stretches Ga–O"}, {"frequency_cm-1": 740, "symmetry": "Bg", "relative_intensity": null, "raman_active": true, "kinetic_energy": "O 90%", "motion": "stretches Ga–O"}, {"frequency_cm-1": 791, "symmetry": "Bg", "relative_intensity": null, "raman_active": true, "kinetic_energy": "O 96%", "motion": "stretches Ga–O"}, {"frequency_cm-1": 800, "symmetry": "Ag", "relative_intensity": null, "raman_active": true, "kinetic_energy": "O 94%", "motion": "stretches Ga–O"}, {"frequency_cm-1": 820, "symmetry": "Bu (⊥ b)", "relative_intensity": 32, "raman_active": false, "kinetic_energy": "O 92%", "motion": "stretches Ga–O"}, {"frequency_cm-1": 823, "symmetry": "Au (∥ b)", "relative_intensity": 0, "raman_active": false, "kinetic_energy": "O 92%", "motion": "stretches Ga–O"}]}, "structure": {"cell": {"a": 15.5, "b": 11.626, "c": 5.178, "beta": 108.96}, "sites": [["Sr", "2a", 0, 0, 0], ["Sr", "4i", 0.2746, 0, 0.2929], ["Pt", "2b", 0, 0.5, 0], ["Ga", "4h", 0, 0.3664, 0.5], ["Ga", "8j", 0.1386, 0.283, 0.1673], ["Ga", "8j", 0.1424, 0.136, 0.6543], ["O", "4i", 0.0946, 0, 0.4933], ["O", "4i", 0.4327, 0, 0.5993], ["O", "8j", 0.0756, 0.3813, 0.8865], ["O", "8j", 0.08, 0.2522, 0.4223], ["O", "8j", 0.1409, 0.1404, 0.009], ["O", "8j", 0.2406, 0.3627, 0.3498]], "relaxed_in": "r²SCAN", "starting_structure": "a guess, made by putting other elements into another crystal's structure, and relaxing or resizing it with learned potentials"}, "ground_state": {"method": "r²SCAN", "program": "dft", "energy_above_hull_meV_per_atom": 0, "magnetic_order": "none"}, "notes_on_the_results": {"notes": ["The Born charges, as means over directions and each element's atoms, are 2.58 for Sr, 2.51 for Pt, 2.87 for Ga and −1.95 for O. A line's dipole needn't follow from the mean Born charges, since their principal values run from 1.87 to 3.07 for Pt, from 2.48 to 3.91 for Ga and from −2.63 to −0.96 for O."]}, "run_times": {"this_property": ["r²SCAN DFPT Γ-point phonons, permittivity and Born charges with their ground state (34 atoms, 36 k-points, further k-points of its own for the field's response): 85 s on 16 vCPUs (AMD EPYC)."]}}